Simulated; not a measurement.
{"formula": "Y4AlSbS9", "space_group": "Aea2", "property": "band gap", "method": {"name": "HSE06, without phonons or spin–orbit coupling, but for the values that name the coupling", "program": "dft", "known_error": "In our tests on 150 semiconductors to which it gave 1 to 4 eV, HSE06 missed the measured gap by 0.3 eV on average, and was up to about 1 eV too narrow in ionic ones."}, "notes": ["HSE06's band edges were sought on its k-mesh, at points where the ground state's bands lie at or near their edges, and where its own levels pointed to a narrower gap. So a place that symmetry doesn't fix is usually taken from those bands, and is only rough.", "The change that spin–orbit coupling makes to the gap is from HSE06 made self-consistent with it.", "Coordinates of k are in the reciprocal axes of the conventional cell."], "values": {"band_gap_eV": 3.19, "gap_type": "indirect", "valence_top_at": "near k = (0.36, 0.01, 0)", "conduction_bottom_at": "zone-boundary point k = (0.5, 0, 1)", "least_direct_gap_eV": 3.28, "least_direct_gap_at": "near k = (0.17, 0, 1)", "band_gap_with_spin_orbit_eV": 3.14, "least_direct_gap_with_spin_orbit_eV": 3.22}, "structure": {"cell": {"a": 13.504, "b": 13.863, "c": 14.129}, "sites": [["Y", "8b", 0.0995, 0.1719, 0], ["Y", "8b", 0.1043, 0.1095, 0.4526], ["Y", "8b", 0.1858, 0.1653, 0.7188], ["Y", "8b", 0.1887, 0.39, 0.4916], ["Al", "8b", 0.0905, 0.3945, 0.2272], ["Sb", "8b", 0.1138, 0.4202, 0.7635], ["S", "4a", 0, 0, 0.0092], ["S", "4a", 0, 0, 0.638], ["S", "8b", 0.0124, 0.1911, 0.8197], ["S", "8b", 0.0697, 0.2538, 0.5745], ["S", "8b", 0.082, 0.0942, 0.2565], ["S", "8b", 0.0992, 0.4096, 0.9363], ["S", "8b", 0.1877, 0.3011, 0.133], ["S", "8b", 0.1962, 0.4852, 0.315], ["S", "8b", 0.2447, 0.2319, 0.3869], ["S", "8b", 0.2465, 0.0579, 0.0709]], "relaxed_in": "r²SCAN", "starting_structure": "a guess, made by putting other elements into another crystal's structure, and relaxing or resizing it with learned potentials"}, "ground_state": {"method": "r²SCAN", "program": "dft", "energy_above_hull_meV_per_atom": 0, "band_gap_eV": 2.65, "band_gap_with_spin_orbit_eV": 2.61, "magnetic_order": "none"}, "run_times": {"this_property": ["HSE06 single point with band energies, 2 runs (60 atoms, 4 k-points): 74 s (bands at 3 k-points) and 3.4 min (bands at 6 k-points) on 32 vCPUs (Intel Xeon).", "HSE06+SOC single point with band energies (60 atoms, 4 k-points, bands at 3 k-points): 14 min on 32 vCPUs (Intel Xeon).", "Together these used 10 vCPU-hours."]}}